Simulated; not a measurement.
{"material": "amorphous Si₆₄Y₃₀Ti₆ oxynitride with 40% N", "family": "silicate, aluminate and oxynitride glasses", "design": {"Al": 0, "Mg": 0, "Sr": 0, "La": 0, "Y": 30, "Sc": 0, "Ta": 0, "Ti": 6, "nitrogen": 40}, "nominal_atomic_percent": {"Si": 25.18, "Y": 11.8, "Ti": 2.36, "O": 36.39, "N": 24.26}, "method": "One small cell of this glass, which a learned potential quenched from the melt. r²SCAN in the DFT code relaxed the atoms without spin, in a cell whose volume the potential had set, and HSE06 was run on the result. A gap lies between a cell's highest filled and lowest empty levels at Γ, so tail and defect states count. The formation energy is from the elements' crystals and O₂ and N₂ molecules, with no correction. The quench is many orders of magnitude faster than any real melt's, and the glass has no hydrogen or pores, so a deposited film may be denser or lighter. This composition may crystallise, unmix or lose nitrogen when it is really melted.", "check_against_measurements": "None of these values has been checked against measurements.", "atoms_in_the_cell": {"N": 19, "O": 29, "Si": 20, "Ti": 2, "Y": 9}, "shows_crystalline_order": false, "formation_energy_ev_per_atom": -2.381, "r2scan_gap_ev": 2.28, "hse06_gap_ev": 3.378, "relaxation": {"converged": true, "steps": 7, "energy_change_ev": -0.201, "largest_force_left_ev_per_angstrom": 0.052}, "structure_from_the_learned_potential": {"cubic_cell_side_angstrom": 10.03, "positions_angstrom": {"N": [[7.694, 7.322, 0.706], [5.099, 6.476, 1.56], [2.408, 1.952, 6.589], [0.792, 5.809, 7.434], [9.101, 9.083, 4.41], [6.295, 9.416, 4.354], [9.024, 4.841, 9.638], [0.287, 0.603, 1.996], [7.868, 0.93, 2.661], [0.079, 1.615, 4.658], [7.077, 4.467, 1.0], [4.141, 8.259, 5.98], [3.88, 8.06, 3.529], [1.317, 4.939, 4.87], [5.917, 9.403, 1.339], [4.872, 3.27, 5.528], [7.923, 1.091, 6.314], [9.127, 3.682, 6.585], [7.289, 2.343, 9.124]], "O": [[1.647, 7.659, 5.244], [1.017, 3.536, 2.406], [1.287, 6.058, 0.017], [0.938, 9.877, 6.705], [3.753, 9.796, 8.692], [2.344, 0.132, 4.467], [4.32, 2.714, 8.232], [4.483, 3.835, 0.851], [5.564, 4.248, 3.2], [7.669, 8.475, 6.622], [2.947, 1.793, 0.302], [3.177, 3.234, 3.487], [7.903, 3.224, 4.349], [4.91, 0.806, 6.561], [5.121, 1.562, 2.998], [0.927, 8.594, 9.234], [6.176, 6.697, 4.468], [2.817, 7.871, 1.075], [9.025, 6.177, 5.517], [5.472, 7.417, 9.088], [9.006, 5.496, 2.417], [3.739, 5.348, 8.687], [6.542, 4.939, 8.452], [5.135, 5.972, 6.742], [2.653, 5.74, 2.716], [1.44, 3.66, 9.112], [6.529, 10.011, 8.517], [0.252, 7.879, 1.636], [9.152, 0.402, 8.77]], "Si": [[6.307, 0.247, 2.841], [5.538, 4.803, 1.649], [3.603, 7.012, 2.22], [0.564, 5.06, 8.969], [7.519, 3.972, 9.372], [2.899, 8.627, 4.822], [4.084, 2.219, 6.622], [7.721, 9.543, 5.397], [1.953, 4.399, 3.418], [1.42, 1.001, 5.637], [6.05, 7.739, 0.719], [4.779, 2.973, 3.89], [0.04, 4.971, 6.081], [8.299, 5.774, 0.963], [8.768, 2.426, 5.541], [1.329, 7.613, 0.448], [7.778, 1.046, 8.094], [5.247, 5.935, 8.342], [9.395, 0.442, 3.432], [5.304, 8.019, 4.578]], "Ti": [[4.97, 9.299, 7.507], [3.273, 3.608, 9.463]], "Y": [[2.182, 1.52, 2.348], [6.783, 4.944, 5.507], [8.825, 3.146, 2.37], [8.776, 9.434, 0.742], [5.205, 1.187, 9.905], [9.992, 7.031, 3.667], [1.606, 0.715, 8.662], [9.814, 8.023, 6.967], [2.897, 5.958, 6.387]]}}, "structure_relaxed_by_dft": {"cubic_cell_side_angstrom": 10.03, "positions_angstrom": {"N": [[7.71, 7.324, 0.716], [5.102, 6.454, 1.553], [2.392, 1.969, 6.57], [0.8, 5.82, 7.418], [9.079, 9.075, 4.451], [6.282, 9.395, 4.35], [9.033, 4.862, 9.622], [0.326, 0.534, 2.04], [7.882, 0.899, 2.654], [0.064, 1.632, 4.638], [7.092, 4.474, 0.992], [4.14, 8.289, 5.972], [3.865, 8.036, 3.525], [1.317, 4.927, 4.867], [5.93, 9.398, 1.336], [4.927, 3.237, 5.531], [7.916, 1.083, 6.305], [9.199, 3.629, 6.643], [7.257, 2.38, 9.079]], "O": [[1.63, 7.681, 5.212], [1.044, 3.507, 2.408], [1.282, 6.072, 0.011], [0.913, 9.905, 6.682], [3.762, 9.828, 8.679], [2.345, 0.146, 4.465], [4.306, 2.72, 8.214], [4.53, 3.758, 0.843], [5.572, 4.219, 3.183], [7.611, 8.463, 6.629], [2.925, 1.782, 0.265], [3.188, 3.2, 3.517], [7.926, 3.253, 4.39], [4.872, 0.793, 6.529], [5.138, 1.541, 2.996], [0.918, 8.615, 9.259], [6.13, 6.666, 4.479], [2.808, 7.855, 1.077], [9.004, 6.129, 5.53], [5.486, 7.444, 9.11], [9.048, 5.467, 2.392], [3.785, 5.346, 8.796], [6.563, 4.986, 8.431], [5.07, 5.993, 6.78], [2.669, 5.703, 2.696], [1.486, 3.697, 9.067], [6.496, 0.041, 8.488], [0.246, 7.851, 1.643], [9.125, 0.44, 8.779]], "Si": [[6.311, 0.227, 2.851], [5.545, 4.78, 1.637], [3.604, 6.989, 2.211], [0.575, 5.081, 8.956], [7.526, 3.998, 9.36], [2.896, 8.646, 4.816], [4.069, 2.225, 6.606], [7.686, 9.539, 5.415], [1.977, 4.374, 3.426], [1.404, 1.019, 5.605], [6.067, 7.733, 0.729], [4.795, 2.954, 3.889], [0.045, 4.947, 6.089], [8.317, 5.773, 0.962], [8.782, 2.42, 5.566], [1.319, 7.62, 0.455], [7.767, 1.078, 8.076], [5.254, 5.967, 8.369], [9.407, 0.422, 3.451], [5.281, 8.005, 4.592]], "Ti": [[4.976, 9.338, 7.506], [3.285, 3.613, 9.455]], "Y": [[2.182, 1.508, 2.318], [6.752, 4.961, 5.573], [8.843, 3.144, 2.432], [8.786, 9.447, 0.759], [5.229, 1.223, 9.931], [9.955, 7.024, 3.677], [1.594, 0.729, 8.615], [9.771, 8.057, 6.909], [2.866, 6.016, 6.347]]}}, "run_times": ["a learned potential's quench at 7 K/ps in LAMMPS, 4 melts to a run, 4 runs (399 atoms): 4,717 to 5,906 s each on 4 vCPUs (AMD EPYC).", "a learned potential's quench of 6 small cells in LAMMPS (79 atoms): 217 s on 4 vCPUs (AMD EPYC).", "r²SCAN relaxation, 6 runs (79 to 81 atoms): 36 to 127 s each on 16 vCPUs (Intel Xeon).", "r²SCAN single point, 6 runs (79 to 81 atoms): 10 to 16 s each on 16 vCPUs (Intel Xeon).", "HSE06 single point, 6 runs (79 to 81 atoms): 19 to 43 s each on 16 vCPUs (Intel Xeon)."]}